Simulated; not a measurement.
{"series": "Wet etching by H₃PO₄ with H₃O⁺, with 3 further water molecules: Si(NH₂)₃ bound to SiH₃ through a bridge", "what_changes": "the bridge", "about": "These values are gathered from the members' own records, and the series may have further members that aren't given here. A pair of members is compared in the methods that have both. The methods disagree on it if two put it in opposite orders, each by more than any stated margin, and it's otherwise too close to tell if one is within that margin. Signs are counted likewise. A percentage is null where the mean size is within the margin. Agreement between methods doesn't show that they're right.", "quantities": [{"quantity": "the free-energy barrier at 25 °C, in kJ/mol, as the largest rise from the separate reactants, their complex or an intermediate", "methods_and_checks": ["Each cluster is a free molecule, whose name gives the bond that breaks after a dash, or as atoms 1 and 2 of its SMILES, and one step's rate isn't a film's etch rate. The functionals' values are def2-TZVPD single points by PySCF 2.15.1, in SMD water unless another continuum is named, on B3LYP-D4's structures, which a learned potential proposed, and with B3LYP-D4's vibrations. Any CCSD(T) is Psi4 1.11's DLPNO, with MP2's correction to the basis limit and ωB97M-V's solvation. The separate reactants are the cluster alone, and the etchant with its waters, each at 1 mol/L but for water, which is pure. Every method's barrier is along the path whose top is the lowest found by ωB97M-V, though it may start from a minimum beside that path, and every method's highest free energy is on that same path, which needn't be the lowest by the other methods. These calculations missed their check against measurements. ωB97M-V's barriers are 13 kJ/mol (17%) off on average for molecules in water, and order 49 of 53 clearly different pairs rightly, but its differences are about as far off as the measured ones are large. Against films' etch rates it's 27 kJ/mol (30%) off for Si, Ge and their compounds, and 44 (54%) too low for metals' oxides. It orders only 24 of 35 clear pairs of films rightly, and wrongly makes nitride faster than silica in dilute HF, and Ge slower than Si in H₂O₂.", "The etchant's parts start together, and the cost of bringing them together from a dilute bath is left out."]}, {"quantity": "the path's highest free energy above the separate reactants at 25 °C, in kJ/mol", "methods_and_checks": ["Each cluster is a free molecule, whose name gives the bond that breaks after a dash, or as atoms 1 and 2 of its SMILES, and one step's rate isn't a film's etch rate. The functionals' values are def2-TZVPD single points by PySCF 2.15.1, in SMD water unless another continuum is named, on B3LYP-D4's structures, which a learned potential proposed, and with B3LYP-D4's vibrations. Any CCSD(T) is Psi4 1.11's DLPNO, with MP2's correction to the basis limit and ωB97M-V's solvation. The separate reactants are the cluster alone, and the etchant with its waters, each at 1 mol/L but for water, which is pure. Every method's barrier is along the path whose top is the lowest found by ωB97M-V, though it may start from a minimum beside that path, and every method's highest free energy is on that same path, which needn't be the lowest by the other methods. These calculations missed their check against measurements. ωB97M-V's barriers are 13 kJ/mol (17%) off on average for molecules in water, and order 49 of 53 clearly different pairs rightly, but its differences are about as far off as the measured ones are large. Against films' etch rates it's 27 kJ/mol (30%) off for Si, Ge and their compounds, and 44 (54%) too low for metals' oxides. It orders only 24 of 35 clear pairs of films rightly, and wrongly makes nitride faster than silica in dilute HF, and Ge slower than Si in H₂O₂.", "The etchant's parts start together, and the cost of bringing them together from a dilute bath is left out."], "members": [{"member": "Si(NH₂)₃–OSiH₃", "ωB97M-V": 1.1, "PBE0-D3(BJ)": -9.0, "r²SCAN-D4": -6.0, "LC-ωPBE-D3(BJ)": -2.0, "ωB97M-V in C-PCM": 7.5}, {"member": "Si(NH₂)₃–NHSiH₃", "ωB97M-V": -17.9, "PBE0-D3(BJ)": -22.7, "r²SCAN-D4": -18.6, "LC-ωPBE-D3(BJ)": -21.6, "ωB97M-V in C-PCM": -12.3}, {"member": "Si(NH₂)₃–N(SiH₃)₂", "ωB97M-V": -4.3, "PBE0-D3(BJ)": -8.6, "r²SCAN-D4": -7.4, "LC-ωPBE-D3(BJ)": -8.9, "ωB97M-V in C-PCM": 7.9}], "agreement": {"margin": 4.0, "all methods": {"on_each_member's_sign": {"agree": 1, "disagree": 2}, "on_each_pair's_order": {"agree": 2, "disagree": 0, "too_close_to_tell": 1}}, "PBE0-D3(BJ) against ωB97M-V": {"on_each_member's_sign": {"agree": 2, "disagree": 0, "too_close_to_tell": 1}, "on_each_pair's_order": {"agree": 2, "disagree": 0, "too_close_to_tell": 1}, "mean_difference": -6.4, "mean_absolute_difference_as_percent_of_the_mean_size": 82.4, "mean_absolute_difference_in_changes_between_members_as_percent_of_their_mean_size": 30.5}, "r²SCAN-D4 against ωB97M-V": {"on_each_member's_sign": {"agree": 2, "disagree": 0, "too_close_to_tell": 1}, "on_each_pair's_order": {"agree": 2, "disagree": 0, "too_close_to_tell": 1}, "mean_difference": -3.63, "mean_absolute_difference_as_percent_of_the_mean_size": 46.8, "mean_absolute_difference_in_changes_between_members_as_percent_of_their_mean_size": 33.7}, "LC-ωPBE-D3(BJ) against ωB97M-V": {"on_each_member's_sign": {"agree": 2, "disagree": 0, "too_close_to_tell": 1}, "on_each_pair's_order": {"agree": 3, "disagree": 0}, "mean_difference": -3.8, "mean_absolute_difference_as_percent_of_the_mean_size": 48.9, "mean_absolute_difference_in_changes_between_members_as_percent_of_their_mean_size": 7.9}, "ωB97M-V in C-PCM against ωB97M-V": {"on_each_member's_sign": {"agree": 1, "disagree": 1, "too_close_to_tell": 1}, "on_each_pair's_order": {"agree": 2, "disagree": 0, "too_close_to_tell": 1}, "mean_difference": 8.07, "mean_absolute_difference_as_percent_of_the_mean_size": 103.9, "mean_absolute_difference_in_changes_between_members_as_percent_of_their_mean_size": 34.7}}}]}